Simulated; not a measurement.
{"title": "Ordered monolayers of R–SH (R = ethyl) on bare Co(0001)", "method": "Plane-wave PAW DFT in VASP 6.6.1, at 0 K with no vibrations. rev-vdW-DF2 relaxed the structures, and r²SCAN+rVV10, optB88-vdW and BEEF-vdW are single points on those. The three vdW-DFs use VASP's recommended PAW datasets at 500 eV, and r²SCAN+rVV10 harder ones at 600 eV. The single points have real-space projectors, a dipole correction and on a metal a finer mesh of k-points than the relaxations. Smearing is Gaussian, of 0.15 eV on a metal and otherwise 0.03, and energies are extrapolated to none. At each density, rigid molecules with extended chains were packed from random starts, the learned potential PET-MAD-S with D3 relaxed and varied the best of those, and DFT relaxed the lowest few. The free molecule is the lowest of up to four conformers, with its chain extended. The face is a ferromagnet, with collinear spins.", "known_errors": "This kind of calculation missed our marks against measured monolayers, each of which was compared at its measured density, or else at the one with the lowest energy per molecule. For 33 layers the change of work function was off by 0.5 to 0.6 eV (69 to 87%, by the functional), mostly too negative, which is about as poor as guessing one value. Only 8 of those were measured from a clean face, and there rev-vdW-DF2 was off by 0.4 eV (56%). The tilts of 22 were off by 23° (109%), mostly too large. The thicknesses of 13 were off by 18%, and the densities of 18 by 19%, both mostly too small. The energies are unchecked. A second, harder search of 55 random layers found a packing over 0.1 eV lower for 3 of them, by up to 0.3 eV (16%). It moved their changes of work function, which depend strongly on the packing, by about 0.14 eV (12%) on average, and by up to 1.6 eV. Finer k-points moved 16 layers' energies by at most 0.02 eV (0.3% on average). The layer is a perfect crystal with at most three molecules in its cell, on a flat face. So small a cell can space the heads unevenly, which overstates a layer's crowding. A real layer has disordered chains, domains and pinholes, and may rebuild the face, as thiolates do on Cu, Ag and Au by binding adatoms. The search started from the stated form of the head, with acidic protons free to move, so another form may be lower. No barrier to forming the layer, or to its falling apart, was calculated. The energies leave out the entropy that a gas loses on binding, and any solvent, so they don't by themselves say which density forms. ", "face": {"name": "bare Co(0001)", "made": "The slab was cut from the bulk crystal, with 4 atomic layers. The lowest 2 are held at the bulk's places. It keeps the lattice constants of r²SCAN+rVV10, and was relaxed again in each layer's own cell."}, "molecule": {"formula": "C₂H₆S", "smiles": "SCC", "R": "ethyl"}, "equation": "R–SH → RS* + ½ H₂", "notation": "* marks what is on the face, and a negative energy is downhill from the clean face and the gas. A tilt is from the face's normal, and the thickness runs from the clean face's highest atom to each molecule's highest, both other than H, and is averaged over the cell's molecules. The change of work function is that of the vacuum level over the face, against that under the slab. The change of moment is the whole cell's spin less the clean slab's, and is uncertain by about 0.2 μB, a third of a thiolate's.", "layers": [{"molecules_per_nm²": 5.44, "area_per_molecule_Å²": 18.4, "molecules_in_the_cell": 2, "k_points": "5×10, and 4×7 in r²SCAN+rVV10", "energy_of_the_equation_per_molecule_eV": {"rev-vdW-DF2": -1.77, "r²SCAN+rVV10": -1.77, "optB88-vdW": -1.76, "BEEF-vdW": -1.27}, "energy_per_area_in_rev-vdW-DF2_eV_per_nm²": -9.6, "change_of_work_function_eV": {"rev-vdW-DF2": -1.79, "r²SCAN+rVV10": -1.82, "optB88-vdW": -1.72, "BEEF-vdW": -1.57}, "change_of_moment_per_molecule_μB": {"rev-vdW-DF2": -0.5, "r²SCAN+rVV10": 0.0, "optB88-vdW": -0.5, "BEEF-vdW": -0.4}, "work_function_of_the_clean_slab_eV": {"rev-vdW-DF2": 5.23, "r²SCAN+rVV10": 5.11, "optB88-vdW": 5.22, "BEEF-vdW": 5.14}, "thickness_Å": 4.3, "each_molecule's_bonds_to_the_face_Å": ["S–Co 2.21, S–Co 2.25, S–Co 2.26", "S–Co 2.21, S–Co 2.25, S–Co 2.67"], "packings_relaxed_with_the_potential": 74, "DFT's_other_packings_above_it_eV_per_molecule": [0.02]}, {"molecules_per_nm²": 4.76, "area_per_molecule_Å²": 21.0, "molecules_in_the_cell": 1, "k_points": "8×10, and 6×7 in r²SCAN+rVV10", "energy_of_the_equation_per_molecule_eV": {"rev-vdW-DF2": -1.81, "r²SCAN+rVV10": -1.81, "optB88-vdW": -1.79, "BEEF-vdW": -1.27}, "energy_per_area_in_rev-vdW-DF2_eV_per_nm²": -8.6, "change_of_work_function_eV": {"rev-vdW-DF2": -2.0, "r²SCAN+rVV10": -2.12, "optB88-vdW": -1.95, "BEEF-vdW": -1.79}, "change_of_moment_per_molecule_μB": {"rev-vdW-DF2": -0.6, "r²SCAN+rVV10": -0.1, "optB88-vdW": -0.6, "BEEF-vdW": -0.4}, "work_function_of_the_clean_slab_eV": {"rev-vdW-DF2": 5.23, "r²SCAN+rVV10": 5.11, "optB88-vdW": 5.24, "BEEF-vdW": 5.14}, "thickness_Å": 3.5, "each_molecule's_bonds_to_the_face_Å": ["S–Co 2.21, S–Co 2.23, S–Co 2.27"], "packings_relaxed_with_the_potential": 51, "DFT's_other_packings_above_it_eV_per_molecule": [0.02, 0.03]}, {"molecules_per_nm²": 3.81, "area_per_molecule_Å²": 26.3, "molecules_in_the_cell": 1, "k_points": "7×10, and 5×7 in r²SCAN+rVV10", "energy_of_the_equation_per_molecule_eV": {"rev-vdW-DF2": -1.81, "r²SCAN+rVV10": -1.82, "optB88-vdW": -1.78, "BEEF-vdW": -1.28}, "energy_per_area_in_rev-vdW-DF2_eV_per_nm²": -6.9, "change_of_work_function_eV": {"rev-vdW-DF2": -1.89, "r²SCAN+rVV10": -2.02, "optB88-vdW": -1.82, "BEEF-vdW": -1.68}, "change_of_moment_per_molecule_μB": {"rev-vdW-DF2": -0.6, "r²SCAN+rVV10": 0.1, "optB88-vdW": -0.6, "BEEF-vdW": -0.5}, "work_function_of_the_clean_slab_eV": {"rev-vdW-DF2": 5.23, "r²SCAN+rVV10": 5.12, "optB88-vdW": 5.23, "BEEF-vdW": 5.13}, "thickness_Å": 3.4, "each_molecule's_bonds_to_the_face_Å": ["S–Co 2.19, S–Co 2.23, S–Co 2.27"], "packings_relaxed_with_the_potential": 52, "DFT's_other_packings_above_it_eV_per_molecule": [0.01, 0.01]}], "between_the_densities": {"molecules_per_nm²_with_the_lowest_energy_per_molecule": {"rev-vdW-DF2": 3.81, "r²SCAN+rVV10": 3.81, "optB88-vdW": 4.76, "BEEF-vdW": 3.81}, "one_density_is_within_0.05_eV_of_the_lowest_in_every_method": true, "energy_of_each_added_molecule_eV": {"from 3.81 to 4.76 per nm²": {"rev-vdW-DF2": -1.8, "r²SCAN+rVV10": -1.8, "optB88-vdW": -1.8, "BEEF-vdW": -1.2}, "from 4.76 to 5.44 per nm²": {"rev-vdW-DF2": -1.5, "r²SCAN+rVV10": -1.5, "optB88-vdW": -1.5, "BEEF-vdW": -1.3}}, "note": "An added molecule's energy is a small difference between two layers, which magnifies their errors several times."}, "structure_of_one_layer": {"molecules_per_nm²": 4.76, "cell_Å": [[-4.927, 0.0, 0.0], [0.0, -4.267, 0.0], [0.0, 0.0, 30.0]], "atoms_Å": ["Co -3.69 -0.71 1.00 held", "Co -2.46 -1.42 3.00 held", "Co -3.69 -0.71 5.03", "Co -2.46 -1.42 6.99", "Co -1.23 -0.71 1.00 held", "Co 0.00 -1.42 3.00 held", "Co -1.24 -0.71 5.03", "Co 0.00 -1.41 6.94", "Co -2.46 -2.84 1.00 held", "Co -1.23 -3.56 3.00 held", "Co -2.47 -2.85 5.05", "Co -1.20 -3.57 7.00", "Co 0.00 -2.84 1.00 held", "Co -3.69 -3.56 3.00 held", "Co 0.00 -2.85 5.03", "Co -3.73 -3.57 7.01", "S -7.44 -2.84 8.70", "C -7.77 -1.88 10.28", "C -9.24 -1.57 10.45", "H -7.39 -2.53 11.09", "H -7.15 -0.97 10.21", "H -9.60 -0.91 9.63", "H -9.41 -1.04 11.40", "H -9.85 -2.48 10.44"]}, "run_times": ["rev-vdW-DF2 relaxation of a molecule in VASP, with the learned potential PET-MAD-S choosing the steps, 3 runs (2 to 9 atoms): 160 to 535 s each on 8 vCPUs (AMD EPYC, Intel Xeon).", "single points of a molecule in VASP, in rev-vdW-DF2, optB88-vdW, BEEF-vdW, 2 runs (2 to 9 atoms): 206 to 409 s each on 8 vCPUs (AMD EPYC).", "single points of a molecule in VASP, in r²SCAN+rVV10, 2 runs (2 to 9 atoms): 183 to 461 s each on 8 vCPUs (AMD EPYC).", "search over packings with the learned potential PET-MAD-S and D3 (44 atoms): 256 s on 32 vCPUs (AMD EPYC).", "rev-vdW-DF2 relaxation in VASP, with the learned potential PET-MAD-S choosing the steps, 19 runs (16 to 44 atoms): 706 to 11,862 s each on 16 vCPUs (AMD EPYC, Intel Xeon).", "single points in VASP, in rev-vdW-DF2, optB88-vdW, BEEF-vdW, with spin, 8 runs (16 to 44 atoms): 1,164 to 4,636 s each on 32 vCPUs (AMD EPYC, Intel Xeon).", "single points in VASP, in r²SCAN+rVV10, with spin, 6 runs (16 to 44 atoms): 3,412 to 7,614 s each on 32 vCPUs (AMD EPYC, Intel Xeon).", "search over packings with the learned potential PET-MAD-S and D3, 2 runs (24 to 28 atoms): 148 to 153 s each on 16 vCPUs (AMD EPYC)."]}